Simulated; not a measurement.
{"property": "ideal shear strength", "host": "SiC", "host_structure": "zinc-blende", "load": "shear on (1 1 0) along [0 0 1]", "series": ["Ideal strengths of zinc-blende SiC", "The ideal strength of zinc-blende crystals in shear on (1 1 0) along [0 0 1]"], "definition": "The crystal's (1 1 0) planes, whose normal is z, are sheared evenly towards [0 0 1], which is x, with its atoms and the other five stresses relaxed. The ideal strength is the first peak of the true stress against the engineering strain, along a path that keeps the cell's periodicity and the symmetry that the load leaves. It is an upper bound for a crystal with no defects, and real ones usually fail far below it.", "method": "r²SCAN, PBEsol and RPBE each relaxed the crystal and followed its own path, in VASP 6.6.1 (a patched build), in a cell of 2 atoms with 13,824 k-points and Gaussian smearing of 0.1 eV. All values are from plane waves to 600 eV and the PAW datasets Si and C_GW_new. Stresses were corrected for the basis's Pulay stress. An optimiser of ours relaxed whatever the load's symmetry leaves free, until what was left should change the stress by about 1% or 0.02 GPa, though a point, even the peak, can be some 6% high where the crystal is about to give way. The highest point was then nudged, within that symmetry, and relaxed again more tightly. A fall of under 2% or 0.03 GPa isn't counted as a peak. The peak is the highest calculated point, so its strain can be off by half a step, and its stress can be about 2% low. HSE06 is a single point at r²SCAN's peak, on 343 k-points. Its stress is the slope of its energy along that path, with r²SCAN's change to the finer mesh added, so it only estimates its own peak. The runs had no spin, and at the highest stress a start from parallel moments found no lower state. r²SCAN's path was tested near its highest stress, and further back if it was unstable there. The test took the phonons by finite displacements (Phonopy), at the 16 wavevectors of a supercell of 32 atoms with 108 k-points, and long waves in every direction from the elastic constants under that stress. It misses instabilities at other wavevectors, and any that has healed by that strain. Wavevectors are in the conventional cell's reciprocal vectors. Gaps are those on the k-mesh. There is no spin–orbit coupling, zero-point motion or temperature.", "known_errors": "On the cases calculated so far, the main method missed its check against published measurements, most of them taken from abstracts or at second hand: a crystal's lowest limit in shear differed from the stress at an indenter's first pop-in by 38% (1.9 GPa) at the median of 22 crystals, and was the higher in 12, and the order was right in 83% of the pairs whose measurements differ by over 30%. In a sample of cases, a finer k-mesh with less smearing moved most peaks by under 1%, but several metals' by up to 7%. Where a curve pauses, the mesh can also decide whether that pause counts as the first peak, and so change the value severalfold. Single points in a second code, our DFT code, on the same structures gave most peak stresses within 2%, and all over 1 GPa within 6%. Where PBEsol's peak was estimated in the same way as HSE06's, as a test, it missed that functional's own by 1% at the median, but by over 10% in a few cases.", "peak_stress_GPa": {"r2SCAN": 55.1, "PBEsol": 56.6, "RPBE": 49.2, "HSE06": 58.3}, "agreement": "The methods span 9.1 GPa, or 17% of their mean size.", "strain_at_the_peak_percent": {"r2SCAN": 26.2, "PBEsol": 28.0, "RPBE": 26.2}, "how_the_path_ends": {"r2SCAN, PBEsol and RPBE": "The stress passes through a smooth peak."}, "earlier_instability": "In r²SCAN no tested phonon or long wave is clearly unstable at a strain of 24.5%, where the stress is 100% of its highest.", "peak_stress_over_modulus_under_this_load_r2SCAN": 0.21, "unstrained_crystal": {"space_group": "F-43m (216)", "conventional_cell_to_which_the_indices_refer": {"r2SCAN": {"a_ang": 4.355}, "PBEsol": {"a_ang": 4.359}, "RPBE": {"a_ang": 4.399}}, "modulus_under_this_load_from_the_elastic_constants_r2SCAN_GPa": 263, "the_same_from_a_parabola_through_the_path's_first_three_points_r2SCAN_GPa": 264, "structure_r2SCAN": {"cell_ang": [[2.177, -1.54, 1.54], [2.177, 1.54, 1.54], [0.0, 0.0, 3.079]], "atoms_ang": ["Si 0.000 0.000 0.000", "C 1.089 0.000 1.540"]}}, "path_r2SCAN": {"columns": ["strain_percent", "stress_GPa", "energy_meV_per_atom", "volume_change_percent", "strain_along_z_percent", "the_Si–C_bond_that_stretches_most_ang", "gap_eV"], "rows": ["0.0 | 0.0 | 0.0 | 0.0 | 0.0 | 1.886 | 1.72", "1.4 | 3.69 | 1.7 | 0.0 | 0.0 | 1.894 | 1.65", "3.5 | 9.19 | 10.4 | 0.1 | 0.0 | 1.907 | 1.52", "7.0 | 18.3 | 41.4 | 0.2 | 0.2 | 1.933 | 1.26", "10.5 | 27.1 | 93.0 | 0.5 | 0.4 | 1.961 | 0.97", "14.0 | 35.7 | 164.6 | 1.0 | 0.8 | 1.995 | 0.66", "17.5 | 43.6 | 255.7 | 1.7 | 1.5 | 2.036 | 0.37", "21.0 | 50.3 | 364.8 | 2.8 | 2.5 | 2.09 | 0.16", "24.5 | 55.0 | 488.4 | 4.4 | 4.0 | 2.16 | 0.05", "25.7 | 55.1 | 528.6 | 5.5 | 4.8 | 2.204 | 0.12", "26.2 | 55.1 | 548.4 | 5.9 | 5.2 | 2.222 | 0.14", "27.1 | 54.5 | 578.9 | 6.9 | 6.0 | 2.257 | 0.22", "28.0 | 51.6 | 602.6 | 8.7 | 7.1 | 2.319 | 0.43"]}, "tests_of_stability_r2SCAN": {"columns": ["strain_percent", "lowest_phonon", "stiffness_of_the_softest_long_wave_GPa"], "rows": ["24.5 | 6.78 THz at q = (0.5, 0.5, 0) | 45.9"]}, "path_PBEsol_strain_percent_and_stress_GPa": "0.0 0.0; 1.4 3.42; 3.5 8.52; 7.0 17.0; 10.5 25.3; 14.0 33.4; 17.5 40.9; 21.0 47.6; 24.5 53.2; 28.0 56.6; 29.8 55.9; 30.6 52.9", "path_RPBE_strain_percent_and_stress_GPa": "0.0 0.0; 1.4 3.3; 3.5 8.23; 7.0 16.4; 10.5 24.3; 14.0 32.0; 17.5 39.0; 21.0 45.0; 24.5 49.1; 25.4 49.0; 26.2 49.2; 26.7 48.5; 27.1 48.1; 28.0 44.9", "at_the_highest_stress_r2SCAN": {"space_group": "Cm (8)", "stresses_xx_yy_zz_yz_xz_xy_GPa_tension_positive": [0.02, -0.02, -0.06, 0.0, 55.1, 0.0], "bonds_in_the_cell_with_their_lengths_unstrained_and_here_ang": ["1 Si–C: 1.89 to 2.22", "2 Si–C: 1.89 to 1.87", "1 Si–C: 1.89 to 1.80"], "structure": {"cell_ang": [[2.545, -1.578, 1.619], [2.545, 1.578, 1.619], [0.808, 0.0, 3.239]], "atoms_ang": ["Si -0.034 0.000 0.010", "C 1.508 0.000 1.609"]}}, "gaps_there_on_HSE06's_mesh_eV": {"HSE06": 1.0, "r2SCAN": 0.41}, "run_times": ["r²SCAN relaxation of the crystal, in VASP (2 atoms): 84 s on 16 vCPUs (Intel Xeon).", "r²SCAN relaxations along the path, in VASP, 3 runs (2 atoms): 932 to 1,398 s each on 16 vCPUs (AMD EPYC, Intel Xeon).", "r²SCAN single point at the peak, and a trial of moments, in VASP (2 atoms): 528 s on 16 vCPUs (Intel Xeon).", "HSE06 single point at the peak, in VASP (2 atoms): 123 s on 32 vCPUs (AMD EPYC).", "r²SCAN single point at the peak, in VASP (2 atoms): 12 s on 16 vCPUs (AMD EPYC).", "r²SCAN phonons and stiffness of the unstrained crystal, in VASP (32 atoms): 985 s on 32 vCPUs (AMD EPYC).", "r²SCAN phonons and stiffness of the strained crystal, in VASP (32 atoms): 2,501 s on 32 vCPUs (AMD EPYC).", "PBEsol relaxation of the crystal, in VASP (2 atoms): 13 s on 16 vCPUs (AMD EPYC).", "PBEsol relaxations along the path, in VASP, 2 runs (2 atoms): 454 to 1,222 s each on 16 vCPUs (AMD EPYC).", "RPBE relaxation of the crystal, in VASP (2 atoms): 18 s on 16 vCPUs (AMD EPYC).", "RPBE relaxations along the path, in VASP, 2 runs (2 atoms): 537 to 1,311 s each on 16 vCPUs (AMD EPYC)."]}